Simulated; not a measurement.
{"property": "binding of a point defect to a dislocation", "host": "Ta", "host_structure": "bcc", "dislocation": "⟨100⟩ edge dislocation", "burgers_vector": "⟨100⟩, 3.28 Å long", "line": "⟨011⟩", "glide_plane": "{011}", "defect": "Sb in place of Ta", "series": ["Substitutes for Ta, and its vacancy, at the ⟨100⟩ edge dislocation in Ta, by defect", "Sb in place of Ta at the dislocations of Ta, by dislocation", "Substitutional Sb at the ⟨100⟩ edge dislocation in bcc elements, by host"], "definition": "The defect's energy in the perfect crystal less that at its best place found at the core, each over the same cell without it, so that a positive value means attraction. The defect is defined by the atoms added and removed, and may take any shape.", "cell": "A periodic cell of 408 atoms, 9.3 Å long along the line, has two straight dislocations of opposite sign. Each lies 19 Å from the nearest other, and the cell was strained to cancel its mean normal stresses across the line, which leaves shear stresses of up to 0.1 GPa. One dislocation takes the defect.", "method": "Plane-wave PAW DFT in our DFT code, at 0 K, with no vibrations or spin–orbit coupling. Every run has a cutoff of 330 eV (the middle of its fade, and below the program's default for many elements), with our DFT code's larger frozen core for Ta, and Gaussian smearing of 0.25 eV. PBEsol relaxed the structures, at its own lattice. The values in r²SCAN and RPBE are single points on those, scaled to each one's own volume. Each supercell's energy follows our DFT code's search for lower electronic states, magnetic ones included. The reference is a perfect supercell of 252 atoms with the same length along the line. Forces are under 0.02 eV/Å, with the atoms over 11 Å across the line from the defect held, on a 1×1×2 k-mesh that is shifted by a quarter step. Half-shifted meshes of 2×2×7 and 3×3×7 in the two cells, run from the same moments with no new search, change PBEsol's binding by +0.01 eV, which is added to each method's value. They also decide between places within 0.08 eV.", "search": "At the core the learned potential PET-MAD made 47 relaxations, from unlike sites and from random leaps. DFT relaxed 4 structures: the lowest of those and some sites picked for their strain or bonding. The perfect crystal was searched likewise, with 1 in DFT.", "known_errors": "This kind of calculation narrowly missed its check against measurements. r²SCAN gave 9 of 13 bindings within a factor of 1.5 (median error 18%), while H in Al, N in Fe, O in Ta and Ag in Al were 36 to 70% too weak. Differences between like cases had 13 of 16 signs right, but a median error of 53%, where 50% was allowed. That covers only the hosts Al, Fe, Ni, Cu, Ag, Ta and W. In a test with embedded-atom potentials, this cell bound a vacancy 25% more strongly in W and 1% more strongly in Fe than a cell over twice as wide. In 5 DFT repeats, a line at least half as long again changed the binding by 0.015 eV (3%) on average. In 11 random cases, a search twice as wide and from another seed changed none by over 0.03 eV (3%). On nine bindings in Al, Cu, Mo and W, eight of them in smaller cells, r²SCAN in VASP differed by 0.012 eV (2%) on average, and by at most 0.035 eV (9%). On 27 in Al, Nb and Ta it differed by 0.029 eV (4%) on average, and most for Fe, whose moments differed too: by 0.12 eV (14%) in Ta, and by 0.23 eV in Nb, where our DFT code found no binding. In 58 tests of r²SCAN, PBEsol and RPBE on small cells, these settings gave forces within 0.5% of those at 600 eV with the default cores.", "binding_energy_eV": {"PBEsol": 0.74, "r²SCAN": 0.8, "RPBE": 0.76}, "agreement": "All find attraction. They span 0.06 eV, or 8% of their mean size.", "by_place": {"about": "PBEsol's binding at each unlike place that it relaxed, on the relaxations' mesh, plus the finer meshes' change of the best place's binding. So the other rows can be 0.1 eV off.", "columns": ["x from the core's middle (Å)", "y", "the clean site's volume (% over the crystal's)", "nearest atoms", "binding (eV)"], "rows": [[-1.2, -1.1, -3.0, "11 Ta at 2.75–3.24 Å", 0.74], [0.4, -1.2, -9.6, "11 Ta at 2.74–3.18 Å", 0.71], [0.6, 1.8, 23.6, "9 Ta at 2.74–3.34 Å", 0.33], [-13.6, -0.2, 0.0, "14 Ta at 2.90–3.31 Å", -0.03, "between the dislocations"]]}, "structures_in_PBEsol": {"about": "Of the main states. Atoms are given in Å from the guest, with z along the line, and at the core y normal to {011}. The crystal's nearest neighbours are 2.84 Å apart. A Löwdin charge depends on its basis, and suits only a comparison of the two places.", "clean_core": {"atoms_unlike_the_crystal's_by_common_neighbour_analysis_in_4.64_ang_of_line": {"other": 10}}, "at_the_core": {"ang_from_the_core's_middle": 1.6, "side": "the extra half-plane's (compressed)", "clean_site's_Voronoi_volume_percent_over_the_crystal's": -3.0, "nearest_atoms": "11 Ta at 2.75–3.24 Å", "ang_off_its_site": 0.19, "host_atoms_that_moved_over_0.3_bonds": 0, "Lowdin_charge_e": 0.09, "moment_added_to_the_cell_muB": 0.0, "atoms": ["Sb 0.00 0.00 0.00", "Ta 1.47 -0.03 2.32", "Ta 1.47 -0.03 -2.32", "Ta -1.65 -2.21 0.00", "Ta -1.34 0.44 -2.38", "Ta -1.34 0.44 2.38", "Ta -0.52 2.73 0.00", "Ta 1.54 -2.35 0.00", "Ta 2.84 0.24 0.00", "Ta -2.83 0.48 0.00", "Ta -0.07 -2.25 2.33", "Ta -0.07 -2.26 -2.33", "Ta 1.93 2.60 2.53", "Ta 1.92 2.60 -2.54"]}, "in_the_perfect_crystal": {"nearest_atoms": "14 Ta at 2.91–3.29 Å", "ang_off_its_site": 0.0, "host_atoms_that_moved_over_0.3_bonds": 0, "Lowdin_charge_e": 0.06, "moment_added_to_the_cell_muB": 0.0, "atoms": ["Sb 0.00 0.00 0.00", "Ta 1.68 0.00 -2.38", "Ta -1.68 -0.01 2.38", "Ta 1.68 0.00 2.38", "Ta -1.68 0.00 -2.38", "Ta 1.69 2.38 0.00", "Ta -1.69 -2.38 0.00", "Ta 1.68 -2.38 0.00", "Ta -1.68 2.38 0.00", "Ta -3.28 0.00 0.00", "Ta 3.28 0.00 0.00", "Ta 0.00 2.33 2.32", "Ta 0.00 -2.33 -2.32", "Ta 0.00 2.33 -2.32", "Ta 0.00 -2.33 2.32"]}}, "run_times": ["PBEsol relaxation of the host alone in the dipole's cell, with a search for lower electronic states, in our DFT code (408 atoms): 94 s on one H100.", "a search of a defect's sites and shapes, with the learned potential PET-MAD, 2 runs (252 to 408 atoms): 57 to 117 s each on 16 vCPUs (Intel Xeon).", "PBEsol relaxation of the defect in the dipole's cell, with a search for lower electronic states, in our DFT code, 4 runs (408 atoms): 82 to 86 s each on one H100.", "PBEsol single point of the host alone in the dipole's cell, on a finer mesh, in our DFT code (408 atoms): 31 s on one H100.", "PBEsol single point of the defect in the dipole's cell, on a finer mesh, in our DFT code, 2 runs (408 atoms): 33 to 36 s each on one H100.", "r²SCAN single point of the defect in the dipole's cell, with a search for lower electronic states, in our DFT code (408 atoms): 127 s on one H100.", "r²SCAN single point of the host alone in the dipole's cell, with a search for lower electronic states, in our DFT code (408 atoms): 131 s on one H100.", "RPBE single point of the defect in the dipole's cell, with a search for lower electronic states, in our DFT code (408 atoms): 68 s on one H100.", "RPBE single point of the host alone in the dipole's cell, with a search for lower electronic states, in our DFT code (408 atoms): 87 s on one H100.", "PBEsol relaxation of the host alone in the perfect supercell, with a search for lower electronic states, in our DFT code (252 atoms): 33 s on one H100.", "PBEsol relaxation of the defect in the perfect supercell, with a search for lower electronic states, in our DFT code (252 atoms): 35 s on one H100.", "PBEsol single point of the host alone in the perfect supercell, on a finer mesh, in our DFT code (252 atoms): 27 s on one H100.", "PBEsol single point of the defect in the perfect supercell, on a finer mesh, in our DFT code (252 atoms): 25 s on one H100.", "r²SCAN single point of the defect in the perfect supercell, with a search for lower electronic states, in our DFT code (252 atoms): 54 s on one H100.", "r²SCAN single point of the host alone in the perfect supercell, with a search for lower electronic states, in our DFT code (252 atoms): 57 s on one H100.", "RPBE single point of the defect in the perfect supercell, with a search for lower electronic states, in our DFT code (252 atoms): 31 s on one H100.", "RPBE single point of the host alone in the perfect supercell, with a search for lower electronic states, in our DFT code (252 atoms): 38 s on one H100."]}